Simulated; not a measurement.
{"series": "Reactions of Ru(CO)3 in the gas: oxidative addition", "what_changes": "the other molecule", "about": "These values are gathered from the members' own records, and the series may have further members that aren't given here. A pair of members is compared in the methods that have both. The methods disagree on it if two put it in opposite orders, each by more than any stated margin, and it's otherwise too close to tell if one is within that margin. Signs are counted likewise. A percentage is null where the mean size is within the margin. Agreement between methods doesn't show that they're right.", "quantities": [{"quantity": "the reaction's enthalpy at 298 K, in kJ/mol", "methods_and_checks": ["Single points in def2-TZVPD in PySCF, on ωB97X-D3(BJ) structures (or in a few cases ωB97X-V's) that the learned potential OrbMol-v2 proposed, with harmonic thermal terms. Each is one reaction of free molecules in the gas, which was listed by rule, and the pair may react faster in another way. Against measurements on small molecules, ωB97M-V missed three of our five marks. Its reaction enthalpies are off by 7 kJ/mol on average (8%) in 27 cases with no transition metal, which passed, and by 20 (24%) in 14 with one, which missed. Its 16 rates of abstraction are off threefold on average, which passed. Its 12 other rates are off twentyfold, and their changes between like cases by 106%, which missed. The worst are its only two of transition metals: Ti(NMe2)4 with NH3 is ten million times too slow, for no known reason, and Fe(CO)4 with H2, which changes spin, 20,000 times too fast. Its 20 activation energies are off by 7 kJ/mol (42%), which missed. In that order CCSD(T), which lacks that Ti case, is off by 6%, 16%, elevenfold, eightfold and 21%. Four more cases have no calculated rate. Nearly all the rates are of silanes and germanes, and none is of Mo, W, Ru, Rh or Ir, nor of an exchange between centres, a silylation, an addition to an oxo or a transfer of O."], "members": [{"member": "Ru(CO)3 + CH3CH2I → Ru(C2H5)I(CO)3", "note": "Its own record has doubts.", "ωB97M-V": -240.9, "PW6B95-D3(BJ)": -222.5, "PBE0-D3(BJ)": -227.3, "r²SCAN-D4": -232.9}, {"member": "Ru(CO)3 + CH3OH → RuH(CH3O)(CO)3", "note": "Its own record has doubts.", "ωB97M-V": -127.9, "PW6B95-D3(BJ)": -110.5, "PBE0-D3(BJ)": -113.6, "r²SCAN-D4": -134.6}, {"member": "Ru(CO)3 + CH4 → RuH(CH3)(CO)3", "note": "Its own record has doubts.", "ωB97M-V": -68.4, "PW6B95-D3(BJ)": -46.4, "PBE0-D3(BJ)": -56.5, "r²SCAN-D4": -60.3}, {"member": "Ru(CO)3 + Cl2 → RuCl2(CO)3", "note": "Its own record has doubts.", "ωB97M-V": -396.4, "PW6B95-D3(BJ)": -381.2, "PBE0-D3(BJ)": -387.4, "r²SCAN-D4": -407.0}, {"member": "Ru(CO)3 + GeH4 → RuH(GeH3)(CO)3", "note": "Its own record has doubts.", "ωB97M-V": -171.9, "PW6B95-D3(BJ)": -155.0, "PBE0-D3(BJ)": -165.3, "r²SCAN-D4": -163.6}, {"member": "Ru(CO)3 + H2 → RuH2(CO)3", "note": "Its own record has doubts.", "ωB97M-V": -135.7, "PW6B95-D3(BJ)": -112.4, "PBE0-D3(BJ)": -122.8, "r²SCAN-D4": -122.4}, {"member": "Ru(CO)3 + H2O → RuH(OH)(CO)3", "note": "Its own record has doubts.", "ωB97M-V": -122.3, "PW6B95-D3(BJ)": -103.1, "PBE0-D3(BJ)": -105.7, "r²SCAN-D4": -125.3}, {"member": "Ru(CO)3 + H2S → RuH(SH)(CO)3", "note": "Its own record has doubts.", "ωB97M-V": -199.7, "PW6B95-D3(BJ)": -185.7, "PBE0-D3(BJ)": -194.0, "r²SCAN-D4": -201.4}, {"member": "Ru(CO)3 + HBr → RuHBr(CO)3", "note": "Its own record has doubts.", "ωB97M-V": -234.7, "PW6B95-D3(BJ)": -218.1, "PBE0-D3(BJ)": -222.0, "r²SCAN-D4": -226.2}, {"member": "Ru(CO)3 + HCl → RuHCl(CO)3", "note": "Its own record has doubts.", "ωB97M-V": -214.7, "PW6B95-D3(BJ)": -196.6, "PBE0-D3(BJ)": -199.7, "r²SCAN-D4": -206.9}, {"member": "Ru(CO)3 + HF → RuHF(CO)3", "note": "Its own record has doubts.", "ωB97M-V": -152.6, "PW6B95-D3(BJ)": -132.5, "PBE0-D3(BJ)": -131.2, "r²SCAN-D4": -151.9}, {"member": "Ru(CO)3 + HI → RuHI(CO)3", "note": "Its own record has doubts.", "ωB97M-V": -246.8, "PW6B95-D3(BJ)": -233.4, "PBE0-D3(BJ)": -238.6, "r²SCAN-D4": -239.8}, {"member": "Ru(CO)3 + N2H4 → Ru(NH2)2(CO)3", "note": "Its own record has doubts.", "ωB97M-V": -231.8, "PW6B95-D3(BJ)": -222.4, "PBE0-D3(BJ)": -229.0, "r²SCAN-D4": -265.5}, {"member": "Ru(CO)3 + NH3 → RuH(NH2)(CO)3", "note": "Its own record has doubts.", "ωB97M-V": -126.9, "PW6B95-D3(BJ)": -108.6, "PBE0-D3(BJ)": -115.9, "r²SCAN-D4": -130.5}, {"member": "Ru(CO)3 + PH3 → RuH(PH2)(CO)3", "note": "Its own record has doubts.", "ωB97M-V": -168.4, "PW6B95-D3(BJ)": -156.4, "PBE0-D3(BJ)": -168.9, "r²SCAN-D4": -174.0}, {"member": "Ru(CO)3 + Si2H6 → Ru(SiH3)2(CO)3", "note": "Its own record has doubts.", "ωB97M-V": -211.9, "PW6B95-D3(BJ)": -195.0, "PBE0-D3(BJ)": -200.7, "r²SCAN-D4": -197.4}, {"member": "Ru(CO)3 + SiH2Cl2 → Ru(SiH2Cl)Cl(CO)3", "note": "Its own record has doubts.", "ωB97M-V": -177.8, "PW6B95-D3(BJ)": -166.1, "PBE0-D3(BJ)": -172.0, "r²SCAN-D4": -172.1}, {"member": "Ru(CO)3 + SiH2Cl2 → RuH(SiHCl2)(CO)3", "note": "Its own record has doubts.", "ωB97M-V": -195.3, "PW6B95-D3(BJ)": -177.9, "PBE0-D3(BJ)": -187.0, "r²SCAN-D4": -185.8}, {"member": "Ru(CO)3 + SiH4 → RuH(SiH3)(CO)3", "note": "Its own record has doubts.", "ωB97M-V": -169.1, "PW6B95-D3(BJ)": -152.3, "PBE0-D3(BJ)": -162.5, "r²SCAN-D4": -161.0}, {"member": "Ru(CO)3 + SiHCl3 → RuH(SiCl3)(CO)3", "note": "Its own record has doubts.", "ωB97M-V": -197.2, "PW6B95-D3(BJ)": -178.5, "PBE0-D3(BJ)": -187.6, "r²SCAN-D4": -184.4}], "agreement": {"margin": 4.0, "all methods": {"on_each_member's_sign": {"agree": 20, "disagree": 0}, "on_each_pair's_order": {"agree": 175, "disagree": 4, "too_close_to_tell": 11}}, "PW6B95-D3(BJ) against ωB97M-V": {"on_each_member's_sign": {"agree": 20, "disagree": 0}, "on_each_pair's_order": {"agree": 179, "disagree": 0, "too_close_to_tell": 11}, "mean_difference": 16.8, "mean_absolute_difference_as_percent_of_the_mean_size": 8.9, "mean_absolute_difference_in_changes_between_members_as_percent_of_their_mean_size": 5.4}, "PBE0-D3(BJ) against ωB97M-V": {"on_each_member's_sign": {"agree": 20, "disagree": 0}, "on_each_pair's_order": {"agree": 180, "disagree": 0, "too_close_to_tell": 10}, "mean_difference": 10.1, "mean_absolute_difference_as_percent_of_the_mean_size": 5.4, "mean_absolute_difference_in_changes_between_members_as_percent_of_their_mean_size": 8.0}, "r²SCAN-D4 against ωB97M-V": {"on_each_member's_sign": {"agree": 20, "disagree": 0}, "on_each_pair's_order": {"agree": 175, "disagree": 4, "too_close_to_tell": 11}, "mean_difference": 2.37, "mean_absolute_difference_as_percent_of_the_mean_size": 4.7, "mean_absolute_difference_in_changes_between_members_as_percent_of_their_mean_size": 15.9}}}, {"quantity": "the enthalpy of the fastest path's highest saddle over the free reactants at 298 K, in kJ/mol", "methods_and_checks": ["Single points in def2-TZVPD in PySCF, on ωB97X-D3(BJ) structures (or in a few cases ωB97X-V's) that the learned potential OrbMol-v2 proposed, with harmonic thermal terms. Each is one reaction of free molecules in the gas, which was listed by rule, and the pair may react faster in another way. Against measurements on small molecules, ωB97M-V missed three of our five marks. Its reaction enthalpies are off by 7 kJ/mol on average (8%) in 27 cases with no transition metal, which passed, and by 20 (24%) in 14 with one, which missed. Its 16 rates of abstraction are off threefold on average, which passed. Its 12 other rates are off twentyfold, and their changes between like cases by 106%, which missed. The worst are its only two of transition metals: Ti(NMe2)4 with NH3 is ten million times too slow, for no known reason, and Fe(CO)4 with H2, which changes spin, 20,000 times too fast. Its 20 activation energies are off by 7 kJ/mol (42%), which missed. In that order CCSD(T), which lacks that Ti case, is off by 6%, 16%, elevenfold, eightfold and 21%. Four more cases have no calculated rate. Nearly all the rates are of silanes and germanes, and none is of Mo, W, Ru, Rh or Ir, nor of an exchange between centres, a silylation, an addition to an oxo or a transfer of O."], "members": [{"member": "Ru(CO)3 + CH3CH2I → Ru(C2H5)I(CO)3", "note": "Its own record has doubts.", "ωB97M-V": -69.7, "PW6B95-D3(BJ)": -67.6, "PBE0-D3(BJ)": -72.7, "r²SCAN-D4": -80.8}, {"member": "Ru(CO)3 + CH3OH → RuH(CH3O)(CO)3", "note": "Its own record has doubts.", "ωB97M-V": -13.7, "PW6B95-D3(BJ)": -7.9, "PBE0-D3(BJ)": -12.7, "r²SCAN-D4": -34.2}, {"member": "Ru(CO)3 + CH4 → RuH(CH3)(CO)3", "note": "Its own record has doubts.", "ωB97M-V": -7.5, "PW6B95-D3(BJ)": 3.2, "PBE0-D3(BJ)": -7.7, "r²SCAN-D4": -11.1}, {"member": "Ru(CO)3 + GeH4 → RuH(GeH3)(CO)3", "note": "Its own record has doubts.", "ωB97M-V": -126.0, "PW6B95-D3(BJ)": -114.7, "PBE0-D3(BJ)": -123.7, "r²SCAN-D4": -124.7}, {"member": "Ru(CO)3 + H2 → RuH2(CO)3", "note": "Its own record has doubts.", "ωB97M-V": -73.0, "PW6B95-D3(BJ)": -67.5, "PBE0-D3(BJ)": -74.3, "r²SCAN-D4": -71.2}, {"member": "Ru(CO)3 + H2O → RuH(OH)(CO)3", "note": "Its own record has doubts.", "ωB97M-V": -8.4, "PW6B95-D3(BJ)": -2.4, "PBE0-D3(BJ)": -6.9, "r²SCAN-D4": -27.0}, {"member": "Ru(CO)3 + HF → RuHF(CO)3", "note": "Its own record has doubts.", "ωB97M-V": -17.0, "PW6B95-D3(BJ)": -9.7, "PBE0-D3(BJ)": -11.5, "r²SCAN-D4": -32.7}, {"member": "Ru(CO)3 + N2H4 → Ru(NH2)2(CO)3", "note": "Its own record has doubts.", "ωB97M-V": -0.9, "PW6B95-D3(BJ)": -8.7, "PBE0-D3(BJ)": -13.7, "r²SCAN-D4": -54.1}, {"member": "Ru(CO)3 + NH3 → RuH(NH2)(CO)3", "note": "Its own record has doubts.", "ωB97M-V": -28.5, "PW6B95-D3(BJ)": -22.7, "PBE0-D3(BJ)": -31.2, "r²SCAN-D4": -45.4}], "agreement": {"margin": 4.0, "all methods": {"on_each_member's_sign": {"agree": 6, "disagree": 0, "too_close_to_tell": 3}, "on_each_pair's_order": {"agree": 27, "disagree": 5, "too_close_to_tell": 4}}, "PW6B95-D3(BJ) against ωB97M-V": {"on_each_member's_sign": {"agree": 6, "disagree": 0, "too_close_to_tell": 3}, "on_each_pair's_order": {"agree": 29, "disagree": 2, "too_close_to_tell": 5}, "mean_difference": 5.19, "mean_absolute_difference_as_percent_of_the_mean_size": 18.1, "mean_absolute_difference_in_changes_between_members_as_percent_of_their_mean_size": 12.7}, "PBE0-D3(BJ) against ωB97M-V": {"on_each_member's_sign": {"agree": 8, "disagree": 0, "too_close_to_tell": 1}, "on_each_pair's_order": {"agree": 28, "disagree": 2, "too_close_to_tell": 6}, "mean_difference": -1.08, "mean_absolute_difference_as_percent_of_the_mean_size": 8.8, "mean_absolute_difference_in_changes_between_members_as_percent_of_their_mean_size": 12.0}, "r²SCAN-D4 against ωB97M-V": {"on_each_member's_sign": {"agree": 8, "disagree": 0, "too_close_to_tell": 1}, "on_each_pair's_order": {"agree": 28, "disagree": 5, "too_close_to_tell": 3}, "mean_difference": -15.2, "mean_absolute_difference_as_percent_of_the_mean_size": 41.4, "mean_absolute_difference_in_changes_between_members_as_percent_of_their_mean_size": 38.5}}}]}